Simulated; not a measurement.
{"material": "R-3m Ca₂PI(10-14) on F-43m ZnS(110)", "family": "junctions of semiconductors and insulators", "design": {"substrate": "ZnS", "film": "Ca2PI", "fit": 1}, "method": "One abrupt interface between two stoichiometric slabs in vacuum, at 0 K, with the film strained to the substrate. Each crystal was relaxed beforehand in r²SCAN+rVV10 in VASP. The learned potential PET-MAD ranked its faces and endings, and with D3 chose the arrangement, and but for a ferromagnet set the film's thinning and inner displacements and each slab's far face, which DFT holds as they are. r²SCAN+rVV10 in our DFT code (PAW, 480 eV, dipole correction) relaxed up to 6 Å on each side of the interface, and the same atoms of each slab alone, for up to three pairs of endings. The values are those of the pair with the highest work of separation less what its two cuts cost in the potential. Band edges are those of the unstrained bulk crystals in HSE06, plus any spin–orbit shift from r²SCAN in VASP, lined up by the atoms' potentials in each slab's middle, and followed to the interface along any field there.", "check_against_measurements": {"summary": "The valence offsets were compared with published measurements on 103 pairs, whatever face was measured, and the conduction offsets on 40, many of them derived from measured gaps. They were 0.91 and 0.93 eV off (root mean square). Half of the valence offsets were within 0.38 eV, but 19 missed by over 1 eV, and the worst by 3.9 eV. Sorted afterwards, those with a face that is said to be made neutral by a partly filled plane, or with a warning of a field, did no better than predicting no change, and those with a gap of over 6 eV were about 1.2 eV off. The work and the dipole are unchecked. About a fifth of the library was added after this comparison: most of its magnets, ordered alloys and semimetals, every crystal of over 24 atoms, and those with Pr, Nd or a noble gas.", "properties": {"valence offset": {"bar": "missed, with a mean error in a change of 0.92 eV, against a bar of 0.35 and 1.76 for predicting no change", "least_change_taken_as_resolved": "0.95 eV"}, "conduction offset": {"bar": "missed, with a mean error in a change of 0.70 eV, against a bar of 0.35 and 1.42 for predicting no change", "least_change_taken_as_resolved": "0.95 eV"}}}, "known_limit": "Our DFT code often warns that a k-mesh, which is shifted off Γ, lacks the crystal's symmetry. For 107 bulk crystals with that warning, the HSE06 gaps were within 0.1 eV of VASP's. Its effect on the slabs is untested.", "warnings": ["Nothing tests whether the two crystals would react, or whether this interface could be grown. Other faces, endings or oxygen contents can give very different values."], "substrate": {"formula": "ZnS", "space_group": "F-43m", "lattice_lengths_A": [5.37, 5.37, 5.37], "face": "(110)", "cells_in_the_ending": 1, "outer_planes_before_relaxing": "ZnS, ZnS at 1.9 Å", "hse06_gap_eV": 3.4, "spin_orbit_coupling_included": true, "bare_ionisation_energy_eV": 6.79, "bare_electron_affinity_eV": 3.39}, "film": {"formula": "Ca2PI", "space_group": "R-3m", "lattice_lengths_A": [4.289, 4.289, 22.14], "face": "(10-14)", "cells_in_the_ending": 1, "outer_planes_before_relaxing": "CaPI, Ca at 0.5 Å", "hse06_gap_eV": 2.32, "spin_orbit_coupling_included": true, "bare_ionisation_energy_eV": 4.52, "bare_electron_affinity_eV": 2.19}, "fit": "3 cells of Ca₂PI(10-14) on 6 of ZnS(110), with [20-2-1] along [1-1-1], in 122.4 Å² and 192 atoms; the film is strained by +4.7% and +2.2% in the plane and −1.5% along its normal", "values": {"valence_offset_eV": 1.25, "conduction_offset_eV": 0.17, "work_of_separation_J_per_m2": 0.49, "shortest_distance_across_A": 2.37, "interface_dipole_eV": -1.03, "alignment": "staggered (type II), with the lower conduction edge in ZnS and the higher valence edge in Ca₂PI"}, "standard_errors": {}, "definitions": {"valence_offset_eV": "The film's valence edge less the substrate's.", "conduction_offset_eV": "The film's conduction edge less the substrate's.", "work_of_separation_J_per_m2": "The energy to part the interface into two relaxed slabs, with the film still strained.", "shortest_distance_across_A": "The shortest distance between an atom of the substrate and one of the film.", "interface_dipole_eV": "How far joining raises the film's levels against the substrate's, from where a common vacuum level puts them."}, "search": ["the learned potential PET-MAD, with D3's dispersion, relaxed 32 placings, and has a work of separation of 0.52 J/m² for this one", "ZnS ends, before relaxing and in one cell of its face, in ZnS, ZnS at 1.9 Å", "Ca₂PI ends, before relaxing and in one cell of its face, in CaPI, Ca at 0.5 Å"], "other_endings": [], "bonding": "shortest distance across 2.37 Å (P–Zn, the film's atom first); contacts within 1.17 times their covalent radii and 0.7 Å of both atoms' shortest: P–Zn 1.6 per nm² at 2.37–2.38 Å, Ca–S 4.9 per nm² at 2.86–3.25 Å, Ca–Zn 0.8 per nm² at 3.37 Å", "structure": {"cell_A": [[7.595, 5.37, 0.0], [-7.595, 10.741, 0.0], [0.0, 0.0, 50.4]], "symbols": "Zn S Zn S Zn S Zn S Zn S Zn S Zn S Zn S Zn S Zn S Zn S Zn S Zn S Zn S Zn S Zn S Zn S Zn S Zn S Zn S Zn S Zn S Zn S Zn S Zn S Zn S Zn S Zn S Zn S Zn S Zn S Zn S Zn S Zn S Zn S Zn S Zn S Zn S Zn S Zn S Zn S Zn S Zn S Zn S Zn S Zn S Zn S Zn S Zn S Zn S Zn S Zn S Zn S Zn S Zn S Zn S Zn S Zn S Zn S Zn S Ca P I Ca Ca P I Ca Ca P I Ca Ca P I Ca Ca P I Ca Ca P I Ca Ca P I Ca Ca P I Ca Ca P I Ca Ca P I Ca Ca P I Ca Ca P I Ca Ca P I Ca Ca P I Ca Ca P I Ca Ca P I Ca Ca P I Ca Ca P I Ca", "substrate_atoms": 120, "positions_from_the_learned_potential_A": [[-1.9, 8.44, 8.15], [-0.0, 9.49, 7.58], [3.8, 10.74, 9.52], [-1.9, 6.71, 9.62], [-1.9, 8.07, 11.53], [-3.8, 9.42, 11.48], [-0.0, 10.74, 13.4], [-1.9, 6.71, 13.4], [-1.9, 8.06, 15.3], [-0.0, 9.4, 15.3], [3.8, 10.74, 17.2], [-1.9, 6.71, 17.2], [-1.9, 8.06, 19.1], [-3.8, 9.4, 19.1], [3.79, 10.74, 20.97], [-1.89, 6.72, 21.01], [-1.78, 8.16, 22.85], [-3.82, 9.28, 22.72], [-3.76, 5.77, 24.32], [-1.85, 6.9, 24.8], [-1.9, 13.81, 8.15], [-0.0, 14.86, 7.58], [-3.8, 10.74, 9.52], [-1.9, 12.08, 9.62], [-1.9, 13.44, 11.53], [3.8, 4.05, 11.48], [-0.0, 16.11, 13.4], [-1.9, 12.08, 13.4], [-1.9, 13.43, 15.3], [-0.0, 14.77, 15.3], [-3.8, 10.74, 17.2], [-1.9, 12.08, 17.2], [-1.9, 13.43, 19.1], [3.8, 4.03, 19.1], [-3.8, 10.78, 20.91], [-1.87, 12.06, 20.97], [-1.93, 13.49, 22.77], [3.83, 4.11, 22.93], [-3.82, 11.04, 24.03], [-2.07, 12.25, 24.68], [1.9, 3.07, 8.15], [3.8, 4.12, 7.58], [0.0, 16.11, 9.52], [-5.7, 12.08, 9.62], [1.9, 2.7, 11.53], [0.0, 4.05, 11.48], [3.8, 5.37, 13.4], [-5.7, 12.08, 13.4], [1.9, 2.69, 15.3], [3.8, 4.03, 15.3], [0.0, 0.0, 17.2], [1.9, 1.34, 17.2], [1.9, 2.69, 19.1], [0.0, 4.03, 19.1], [-7.58, 10.74, 20.97], [1.9, 1.36, 21.01], [1.97, 2.77, 22.88], [-0.06, 3.92, 22.77], [-0.01, 0.47, 24.36], [2.0, 1.43, 24.79], [1.9, 8.44, 8.15], [3.8, 9.49, 7.58], [0.0, 5.37, 9.52], [1.9, 6.71, 9.62], [1.9, 8.07, 11.53], [0.0, 9.42, 11.48], [3.8, 10.74, 13.4], [1.9, 6.71, 13.4], [1.9, 8.06, 15.3], [3.8, 9.4, 15.3], [-0.0, 5.37, 17.2], [1.9, 6.71, 17.2], [1.9, 8.06, 19.1], [-0.0, 9.4, 19.1], [0.01, 5.39, 20.93], [1.88, 6.77, 21.05], [1.83, 8.03, 23.08], [0.03, 9.52, 23.15], [-0.07, 5.66, 24.18], [1.94, 6.4, 24.76], [-5.7, 8.44, 8.15], [-3.8, 9.49, 7.58], [0.0, 10.74, 9.52], [1.9, 12.08, 9.62], [-5.7, 8.07, 11.53], [0.0, 14.79, 11.48], [-3.8, 10.74, 13.4], [1.9, 12.08, 13.4], [1.9, 13.43, 15.3], [-3.8, 9.4, 15.3], [-0.0, 10.74, 17.2], [1.9, 12.08, 17.2], [1.9, 13.43, 19.1], [0.0, 14.77, 19.1], [0.03, 10.66, 21.08], [1.88, 12.08, 21.02], [1.84, 13.35, 22.97], [0.01, 14.79, 22.93], [-0.15, 11.1, 25.27], [1.93, 12.14, 24.96], [-1.9, 3.07, 8.15], [-0.0, 4.12, 7.58], [3.8, 5.37, 9.52], [5.7, 6.71, 9.62], [-1.9, 2.7, 11.53], [3.8, 9.42, 11.48], [-0.0, 5.37, 13.4], [5.7, 6.71, 13.4], [5.7, 8.06, 15.3], [-0.0, 4.03, 15.3], [3.8, 5.37, 17.2], [5.7, 6.71, 17.2], [5.7, 8.06, 19.1], [3.8, 9.4, 19.1], [3.76, 5.4, 20.99], [5.69, 6.69, 20.98], [5.6, 7.99, 22.9], [3.76, 9.39, 22.91], [4.01, 5.11, 25.1], [5.65, 6.83, 24.88], [-0.54, 0.89, 42.76], [-0.72, 14.19, 42.71], [-4.59, 11.46, 42.82], [-0.99, 11.31, 42.5], [-0.98, 14.01, 39.89], [3.81, 3.97, 39.7], [0.02, 1.3, 39.66], [-4.06, 11.83, 39.53], [3.6, 3.82, 36.89], [-4.28, 11.68, 36.68], [-0.48, 14.37, 36.68], [-4.55, 8.8, 36.47], [-4.5, 11.52, 33.85], [0.28, 1.48, 33.64], [4.08, 4.16, 33.64], [0.01, 14.71, 33.43], [0.03, 1.28, 30.83], [-0.27, 14.48, 30.57], [-3.93, 11.95, 30.57], [-0.47, 11.6, 30.4], [-0.37, 14.37, 27.77], [-0.7, 11.34, 27.59], [-4.43, 9.06, 27.61], [-3.54, 12.28, 27.11], [-3.07, 4.47, 42.76], [4.34, 7.03, 42.71], [0.47, 4.3, 42.82], [4.07, 4.15, 42.5], [4.08, 6.85, 39.89], [1.27, 7.55, 39.7], [-2.51, 4.88, 39.66], [1.0, 4.67, 39.53], [1.06, 7.4, 36.89], [0.79, 4.52, 36.68], [4.58, 7.2, 36.68], [0.51, 1.64, 36.47], [0.56, 4.36, 33.85], [-2.25, 5.06, 33.64], [1.55, 7.74, 33.64], [5.07, 7.55, 33.43], [-2.46, 4.88, 30.82], [4.84, 7.35, 30.63], [1.14, 4.73, 30.62], [4.52, 4.52, 30.3], [4.73, 7.36, 27.72], [4.3, 4.39, 27.35], [0.45, 1.54, 27.84], [1.61, 5.41, 27.4], [-5.6, 8.05, 42.76], [1.81, 10.61, 42.71], [-2.06, 7.88, 42.82], [1.54, 7.73, 42.5], [1.55, 10.43, 39.89], [-1.26, 11.13, 39.7], [-5.04, 8.46, 39.66], [-1.53, 8.25, 39.53], [-1.47, 10.98, 36.89], [-1.75, 8.1, 36.68], [2.05, 10.78, 36.68], [-2.02, 5.22, 36.47], [-1.97, 7.94, 33.85], [-4.78, 8.64, 33.64], [-0.98, 11.32, 33.64], [2.54, 11.13, 33.43], [-4.99, 8.52, 30.77], [2.35, 11.05, 30.64], [-1.49, 8.29, 30.63], [2.08, 8.15, 30.48], [2.16, 10.91, 27.78], [1.87, 8.13, 27.76], [-1.84, 5.12, 27.75], [-0.87, 8.5, 27.4]], "relaxed_positions_A": [[-1.9, 8.44, 8.15], [-0.0, 9.49, 7.58], [3.8, 10.74, 9.52], [-1.9, 6.71, 9.62], [-1.9, 8.07, 11.53], [-3.8, 9.42, 11.48], [0.0, 10.74, 13.4], [-1.9, 6.71, 13.4], [-1.9, 8.06, 15.3], [0.0, 9.4, 15.3], [3.8, 10.74, 17.2], [-1.9, 6.71, 17.2], [-1.9, 8.06, 19.1], [-3.8, 9.4, 19.1], [3.78, 10.74, 20.98], [-1.89, 6.72, 20.99], [-1.78, 8.16, 22.85], [-3.82, 9.28, 22.71], [-3.75, 5.75, 24.35], [-1.86, 6.91, 24.79], [-1.9, 13.81, 8.15], [-0.0, 14.86, 7.58], [-3.8, 10.74, 9.52], [-1.9, 12.08, 9.62], [-1.9, 13.44, 11.53], [3.8, 4.05, 11.48], [0.0, 16.11, 13.4], [-1.9, 12.08, 13.4], [-1.9, 13.43, 15.3], [0.0, 14.77, 15.3], [-3.8, 10.74, 17.2], [-1.9, 12.08, 17.2], [-1.9, 13.43, 19.1], [3.8, 4.03, 19.1], [-3.8, 10.78, 20.92], [-1.87, 12.06, 20.96], [-1.94, 13.48, 22.78], [3.83, 4.11, 22.92], [-3.83, 11.01, 24.06], [-2.08, 12.23, 24.68], [1.9, 3.07, 8.15], [3.8, 4.12, 7.58], [0.0, 16.11, 9.52], [-5.7, 12.08, 9.62], [1.9, 2.7, 11.53], [0.0, 4.05, 11.48], [3.8, 5.37, 13.4], [-5.7, 12.08, 13.4], [1.9, 2.69, 15.3], [3.8, 4.03, 15.3], [0.0, 0.0, 17.2], [1.9, 1.34, 17.2], [1.9, 2.69, 19.1], [0.0, 4.03, 19.1], [-7.59, 10.74, 20.98], [1.9, 1.37, 21.0], [1.97, 2.78, 22.88], [-0.06, 3.93, 22.77], [-0.02, 0.47, 24.37], [1.99, 1.43, 24.77], [1.9, 8.44, 8.15], [3.8, 9.49, 7.58], [0.0, 5.37, 9.52], [1.9, 6.71, 9.62], [1.9, 8.07, 11.53], [0.0, 9.42, 11.48], [3.8, 10.74, 13.4], [1.9, 6.71, 13.4], [1.9, 8.06, 15.3], [3.8, 9.4, 15.3], [0.0, 5.37, 17.2], [1.9, 6.71, 17.2], [1.9, 8.06, 19.1], [0.0, 9.4, 19.1], [0.02, 5.4, 20.95], [1.88, 6.78, 21.04], [1.83, 8.03, 23.1], [0.04, 9.52, 23.13], [-0.09, 5.65, 24.21], [1.93, 6.39, 24.75], [-5.7, 8.44, 8.15], [-3.8, 9.49, 7.58], [0.0, 10.74, 9.52], [1.9, 12.08, 9.62], [-5.7, 8.07, 11.53], [0.0, 14.79, 11.48], [-3.8, 10.74, 13.4], [1.9, 12.08, 13.4], [1.9, 13.43, 15.3], [-3.8, 9.4, 15.3], [0.0, 10.74, 17.2], [1.9, 12.08, 17.2], [1.9, 13.43, 19.1], [0.0, 14.77, 19.1], [0.03, 10.66, 21.1], [1.88, 12.08, 21.0], [1.84, 13.35, 22.97], [0.0, 14.79, 22.93], [-0.14, 11.13, 25.32], [1.94, 12.14, 24.94], [-1.9, 3.07, 8.15], [-0.0, 4.12, 7.58], [3.8, 5.37, 9.52], [5.7, 6.71, 9.62], [-1.9, 2.7, 11.53], [3.8, 9.42, 11.48], [0.0, 5.37, 13.4], [5.7, 6.71, 13.4], [5.7, 8.06, 15.3], [0.0, 4.03, 15.3], [3.8, 5.37, 17.2], [5.7, 6.71, 17.2], [5.7, 8.06, 19.1], [3.8, 9.4, 19.1], [3.75, 5.4, 21.0], [5.69, 6.7, 20.97], [5.6, 7.99, 22.9], [3.76, 9.39, 22.9], [4.0, 5.12, 25.11], [5.64, 6.84, 24.87], [-0.52, 0.91, 42.77], [-0.7, 14.21, 42.72], [-4.57, 11.48, 42.83], [-0.98, 11.33, 42.52], [-0.96, 14.02, 39.9], [3.82, 3.98, 39.71], [0.04, 1.31, 39.67], [-4.04, 11.84, 39.55], [3.61, 3.83, 36.9], [-4.26, 11.69, 36.69], [-0.47, 14.38, 36.69], [-4.54, 8.81, 36.48], [-4.49, 11.53, 33.86], [0.3, 1.49, 33.65], [4.09, 4.18, 33.65], [0.03, 14.72, 33.44], [0.03, 1.29, 30.86], [-0.26, 14.5, 30.58], [-3.91, 11.96, 30.56], [-0.45, 11.62, 30.45], [-0.38, 14.38, 27.79], [-0.69, 11.36, 27.61], [-4.39, 9.06, 27.58], [-3.54, 12.28, 27.16], [-3.06, 4.49, 42.77], [4.36, 7.05, 42.72], [0.49, 4.32, 42.83], [4.09, 4.16, 42.52], [4.1, 6.86, 39.9], [1.29, 7.56, 39.71], [-2.49, 4.89, 39.67], [1.02, 4.68, 39.55], [1.08, 7.41, 36.9], [0.8, 4.53, 36.69], [4.6, 7.22, 36.69], [0.53, 1.65, 36.48], [0.58, 4.37, 33.86], [-2.23, 5.07, 33.65], [1.56, 7.76, 33.65], [5.09, 7.56, 33.44], [-2.45, 4.89, 30.85], [4.85, 7.36, 30.63], [1.14, 4.73, 30.61], [4.54, 4.53, 30.35], [4.71, 7.36, 27.75], [4.31, 4.39, 27.35], [0.46, 1.55, 27.84], [1.6, 5.4, 27.42], [-5.59, 8.07, 42.77], [1.83, 10.63, 42.72], [-2.04, 7.9, 42.83], [1.56, 7.75, 42.52], [1.57, 10.44, 39.9], [-1.24, 11.14, 39.71], [-5.03, 8.47, 39.67], [-1.51, 8.26, 39.55], [-1.45, 10.99, 36.9], [-1.73, 8.11, 36.69], [2.07, 10.8, 36.69], [-2.0, 5.23, 36.48], [-1.95, 7.95, 33.86], [-4.76, 8.65, 33.65], [-0.97, 11.34, 33.65], [2.56, 11.14, 33.44], [-4.99, 8.52, 30.81], [2.36, 11.05, 30.64], [-1.47, 8.3, 30.63], [2.08, 8.16, 30.5], [2.15, 10.89, 27.82], [1.87, 8.12, 27.75], [-1.84, 5.13, 27.74], [-0.89, 8.5, 27.46]], "largest_force_eV_per_A": 0.066}, "notes_on_the_results": {"warnings": ["In the slab of Ca₂PI, the elements' potentials have shifted from the bulk's by amounts that differ by 0.28 eV, and their mean places its edges."]}, "run_times": ["structure search with the learned potential PET-MAD and D3 (192 atoms): 241 s on 16 vCPUs (AMD EPYC).", "r²SCAN+rVV10 potentials and edges of a bulk crystal in our DFT code, 2 runs (2 to 4 atoms): 4 to 6 s each on 16 vCPUs (AMD EPYC).", "HSE06 band edges of a bulk crystal in our DFT code, 2 runs (2 to 4 atoms): 7 to 9 s each on 16 vCPUs (AMD EPYC, Intel Xeon).", "r²SCAN+rVV10 relaxation of a slab in our DFT code, 3 runs (72 to 192 atoms): 42 to 412 s each on 16 vCPUs (AMD EPYC).", "r²SCAN+rVV10 single point of a slab in our DFT code, 3 runs (72 to 192 atoms): 30 to 229 s each on 16 vCPUs (AMD EPYC, Intel Xeon)."]}